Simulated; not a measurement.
{"material": "P-3m1 Ge₂Sb₂Te₅(0001) on I4₁/amd TbAsO₄(100)", "family": "junctions of semiconductors and insulators", "design": {"substrate": "TbAsO4", "film": "Ge2Sb2Te5", "fit": 1}, "method": "One abrupt interface between two stoichiometric slabs in vacuum, at 0 K, with the film strained to the substrate. Indices are on the axes of each space group's standard setting. Each crystal was relaxed beforehand in r²SCAN+rVV10 in VASP. The learned potential PET-MAD ranked its faces and endings, and with D3 chose the arrangement, and but for magnetic metals and some other magnets set the film's thinning and inner displacements and each slab's far face, which DFT holds as they are. r²SCAN+rVV10 in our DFT code (PAW, 480 eV, dipole correction) relaxed up to 6 Å on each side of the interface, and the same atoms of each slab alone, for up to three pairs of endings. The values are those of the pair with the highest work of separation less the cost of its two cuts, which is the potential's less what the bare slabs gain in DFT. Band edges are those of the unstrained bulk crystals in HSE06, plus any spin–orbit shift from r²SCAN in VASP, lined up by the atoms' potentials in each slab's middle, and followed to the interface along any field there.", "check_against_measurements": {"summary": "The valence offsets were compared with published measurements on 103 pairs, whatever face was measured, and the conduction offsets on 40, many of them derived from measured gaps. They were 0.91 and 0.93 eV off (root mean square). Half of the valence offsets were within 0.38 eV, but 19 missed by over 1 eV, and the worst by 3.9 eV. Sorted afterwards, those with a face that is said to be made neutral by a partly filled plane, or with a warning of a field, did no better than predicting no change, and those with a gap of over 6 eV were about 1.2 eV off. The work and the dipole are unchecked. About a fifth of the library was added after this comparison: most of its magnets, ordered alloys and semimetals, every crystal of over 24 atoms, and those with Pr, Nd or a noble gas.", "properties": {"valence offset": {"bar": "missed, with a mean error in a change of 0.92 eV, against a bar of 0.35 and 1.76 for predicting no change", "least_change_taken_as_resolved": "0.95 eV"}, "conduction offset": {"bar": "missed, with a mean error in a change of 0.70 eV, against a bar of 0.35 and 1.42 for predicting no change", "least_change_taken_as_resolved": "0.95 eV"}}}, "known_limit": "Where our DFT code holds a lanthanide's 4f shell in the core, it uses pslibrary's PAW files with an added f projector. That projector was set by agreement with VASP, so a repeat in VASP isn't wholly independent.", "warnings": ["Spin–orbit coupling may close or invert Ge₂Sb₂Te₅'s gap, which these edges don't allow for, so they may be out by a few tenths of an eV.", "The 4f electrons of Tb are held in the core, as for a trivalent atom, by pslibrary's PAW files with an added f projector that was set by agreement with VASP.", "Ge₂Sb₂Te₅ is a small ordered cell, which stands for a crystal whose mixed atoms are usually disordered. Its gap and band edges may differ from a random one's by a few tenths of an eV.", "Nothing tests how far the two crystals would react in time, or whether this interface could be grown. Other faces, endings or oxygen contents can give very different values."], "substrate": {"formula": "TbAsO4", "space_group": "I4_1/amd", "lattice_lengths_A": [7.066, 7.066, 6.319], "face": "(100)", "cells_in_the_ending": 1, "outer_planes_before_relaxing": "O₂, Tb₂As₂O₄ at 1.3 Å, O₂ at 2.6 Å", "on_the_relaxed_bare_face": "each element's outermost atom lies at a depth of 0.0 Å for O, 1.2 Å for As and 1.3 Å for Tb", "hse06_gap_eV": 6.0, "r2scan_rvv10_gap_without_spin_orbit_coupling_eV": 4.71, "spin_orbit_coupling_included": true, "bare_ionisation_energy_eV": 9.03, "bare_electron_affinity_eV": 3.03}, "film": {"formula": "Ge2Sb2Te5", "space_group": "P-3m1", "lattice_lengths_A": [4.243, 4.243, 17.33], "face": "(0001)", "cells_in_the_ending": 1, "outer_planes_before_relaxing": "Te, Sb at 1.7 Å", "on_the_relaxed_bare_face": "each element's outermost atom lies at a depth of 0.0 Å for Te, 1.7 Å for Sb and 5.5 Å for Ge", "note": "The lattice lengths are the unstrained crystal's, and the bare levels the strained film's.", "hse06_gap_eV": 0.33, "r2scan_rvv10_gap_without_spin_orbit_coupling_eV": 0.37, "spin_orbit_coupling_included": true, "bare_ionisation_energy_eV": 4.56, "bare_electron_affinity_eV": 4.23}, "fit": "6 cells of Ge₂Sb₂Te₅(0001) on 2 of TbAsO₄(100), with [1-100] along [010], in 89.3 Å² and 252 atoms; the film is strained by −0.7% and −3.9% in the plane and +2.4% along its normal", "values": {"valence_offset_eV": 4.26, "conduction_offset_eV": -1.41, "work_of_separation_J_per_m2": 0.33, "shortest_distance_across_A": 3.14, "interface_dipole_eV": -0.21, "alignment": "straddling (type I), with the lower conduction edge in Ge₂Sb₂Te₅ and the higher valence edge in Ge₂Sb₂Te₅"}, "standard_errors": {}, "definitions": {"valence_offset_eV": "The film's valence edge less the substrate's.", "conduction_offset_eV": "The film's conduction edge less the substrate's.", "work_of_separation_J_per_m2": "The energy to part the interface into two relaxed slabs, with the film still strained.", "shortest_distance_across_A": "The shortest distance between an atom of the substrate and one of the film.", "interface_dipole_eV": "How far joining raises the film's levels against the substrate's, from where a common vacuum level puts them."}, "search": ["the learned potential PET-MAD, with D3's dispersion, relaxed 32 placings, and has a work of separation of 0.33 J/m² for this one", "TbAsO₄ ends, before relaxing and in one cell of its face, in O₂, Tb₂As₂O₄ at 1.3 Å, O₂ at 2.6 Å", "Ge₂Sb₂Te₅ ends, before relaxing and in one cell of its face, in Te, Sb at 1.7 Å", "the potential has no spin, and was given Y in place of Tb"], "other_endings": [], "bonding": "shortest distance across 3.14 Å (Te–O, the film's atom first); contacts within 1.17 times their covalent radii and 0.7 Å of both atoms' shortest: none", "structure": {"cell_A": [[0.0, 7.066, 0.0], [-12.637, 0.0, 0.0], [0.0, 0.0, 69.12]], "symbols": "O O Tb Tb As As O O O O O O O O Tb Tb As As O O O O O O O O Tb Tb As As O O O O O O O O Tb Tb As As O O O O O O O O Tb Tb As As O O O O O O O O Tb Tb As As O O O O O O O O Tb Tb As As O O O O O O O O Tb Tb As As O O O O O O O O Tb Tb As As O O O O O O O O Tb Tb As As O O O O O O O O Tb Tb As As O O O O O O O O Tb Tb As As O O O O O O Te Sb Te Ge Te Ge Te Sb Te Te Sb Te Ge Te Ge Te Sb Te Te Sb Te Ge Te Ge Te Sb Te Te Sb Te Ge Te Ge Te Sb Te Te Sb Te Ge Te Ge Te Sb Te Te Sb Te Ge Te Ge Te Sb Te Te Sb Te Ge Te Ge Te Sb Te Te Sb Te Ge Te Ge Te Sb Te Te Sb Te Ge Te Ge Te Sb Te Te Sb Te Ge Te Ge Te Sb Te Te Sb Te Ge Te Ge Te Sb Te Te Sb Te Ge Te Ge Te Sb Te", "substrate_atoms": 144, "positions_from_the_learned_potential_A": [[-1.17, 3.53, 7.09], [-0.41, 0.0, 7.09], [-4.82, 0.0, 8.42], [-3.08, 3.53, 8.42], [-6.32, 3.53, 8.27], [-1.58, 7.07, 8.27], [-5.16, 2.27, 8.27], [-2.74, 1.26, 8.27], [-5.16, 4.79, 8.26], [-2.74, 5.81, 8.27], [-0.56, 0.0, 9.65], [-1.02, 3.53, 9.65], [-4.28, 7.06, 10.6], [-3.63, 3.54, 10.6], [-1.56, 3.53, 11.87], [-6.33, 0.0, 11.87], [-3.16, 0.0, 11.88], [-4.74, 3.53, 11.88], [-2.07, 5.78, 11.88], [-5.83, 4.82, 11.88], [-2.08, 1.29, 11.88], [-5.82, 2.25, 11.88], [-3.64, 3.53, 13.15], [-4.26, 0.0, 13.15], [-1.1, 3.53, 14.11], [-0.48, 0.0, 14.11], [-4.74, 7.07, 15.4], [-3.16, 3.53, 15.4], [-6.32, 3.53, 15.4], [-1.58, 0.0, 15.4], [-5.22, 2.25, 15.4], [-2.68, 1.29, 15.4], [-5.22, 4.82, 15.4], [-2.68, 5.78, 15.4], [-0.48, 0.0, 16.69], [-1.1, 3.53, 16.69], [-4.26, 7.07, 17.65], [-3.64, 3.53, 17.65], [-1.58, 3.53, 18.93], [-6.32, 0.0, 18.93], [-3.16, 0.0, 18.93], [-4.74, 3.53, 18.93], [-2.06, 5.78, 18.93], [-5.84, 4.82, 18.93], [-2.06, 1.29, 18.93], [-5.84, 2.25, 18.93], [-3.64, 3.53, 20.22], [-4.26, 0.0, 20.22], [-1.1, 3.53, 21.18], [-0.48, 0.0, 21.18], [-4.72, 7.06, 22.44], [-3.17, 3.53, 22.44], [-6.32, 3.53, 22.45], [-1.58, 7.06, 22.45], [-5.23, 2.24, 22.46], [-2.67, 1.28, 22.47], [-5.23, 4.82, 22.46], [-2.67, 5.78, 22.46], [-0.47, 7.06, 23.74], [-1.11, 3.53, 23.74], [-4.19, 7.05, 24.69], [-3.7, 3.51, 24.69], [-1.65, 3.51, 25.89], [-6.24, 7.04, 25.89], [-3.15, 7.04, 26.04], [-4.74, 3.51, 26.05], [-2.0, 5.78, 26.06], [-5.89, 4.77, 26.05], [-2.01, 1.24, 26.06], [-5.89, 2.25, 26.07], [-3.59, 3.5, 27.25], [-4.31, 7.01, 27.25], [-7.49, 3.53, 7.09], [-6.73, 0.0, 7.09], [-11.14, 0.0, 8.42], [-9.4, 3.53, 8.42], [-12.63, 3.53, 8.27], [-7.9, 7.07, 8.27], [-11.48, 2.27, 8.27], [-9.06, 1.26, 8.27], [-11.48, 4.79, 8.26], [-9.06, 5.81, 8.27], [-6.88, 0.0, 9.65], [-7.34, 3.53, 9.65], [-10.59, 7.06, 10.6], [-9.95, 3.54, 10.6], [-7.88, 3.53, 11.87], [-0.02, 0.0, 11.87], [-9.48, 0.0, 11.88], [-11.05, 3.53, 11.88], [-8.39, 5.78, 11.88], [-12.14, 4.82, 11.88], [-8.39, 1.29, 11.88], [-12.14, 2.25, 11.88], [-9.96, 3.53, 13.15], [-10.58, 0.0, 13.15], [-7.42, 3.53, 14.11], [-6.8, 0.0, 14.11], [-11.06, 7.07, 15.4], [-9.48, 3.53, 15.4], [0.0, 3.53, 15.4], [-7.9, 0.0, 15.4], [-11.54, 2.25, 15.4], [-9.0, 1.29, 15.4], [-11.54, 4.82, 15.4], [-9.0, 5.78, 15.4], [-6.8, 0.0, 16.69], [-7.42, 3.53, 16.69], [-10.58, 7.07, 17.65], [-9.96, 3.53, 17.65], [-7.9, 3.53, 18.93], [0.0, 0.0, 18.93], [-9.48, 0.0, 18.93], [-11.06, 3.53, 18.93], [-8.38, 5.78, 18.93], [-12.16, 4.82, 18.93], [-8.38, 1.29, 18.93], [-12.16, 2.25, 18.93], [-9.96, 3.53, 20.22], [-10.58, 0.0, 20.22], [-7.42, 3.53, 21.18], [-6.8, 0.0, 21.18], [-11.04, 7.06, 22.44], [-9.49, 3.53, 22.44], [-0.0, 3.53, 22.45], [-7.9, 7.06, 22.45], [-11.55, 2.24, 22.47], [-8.98, 1.28, 22.47], [-11.55, 4.82, 22.46], [-8.98, 5.78, 22.46], [-6.79, 7.06, 23.74], [-7.43, 3.53, 23.74], [-10.51, 7.05, 24.69], [-10.02, 3.54, 24.69], [-7.97, 3.53, 25.9], [-12.56, 7.06, 25.9], [-9.47, 7.06, 26.05], [-11.06, 3.53, 26.04], [-8.33, 5.8, 26.06], [-12.2, 4.79, 26.08], [-8.32, 1.26, 26.06], [-12.2, 2.26, 26.04], [-9.9, 3.53, 27.25], [-10.63, 0.02, 27.25], [-0.67, 3.86, 62.03], [-11.2, 2.71, 60.28], [-11.2, 5.1, 58.21], [-0.67, 3.95, 56.52], [-11.2, 2.78, 54.76], [-11.2, 5.13, 53.01], [-0.67, 3.97, 51.31], [-11.2, 2.79, 49.23], [-11.2, 5.17, 47.49], [-0.67, 3.91, 44.29], [-11.2, 2.75, 42.54], [-11.2, 5.12, 40.47], [-0.67, 3.95, 38.77], [-11.2, 2.78, 37.01], [-11.2, 5.13, 35.26], [-0.67, 4.01, 33.57], [-11.2, 2.85, 31.49], [-11.23, 5.21, 29.79], [-4.88, 3.86, 62.03], [-2.77, 2.71, 60.28], [-2.78, 5.1, 58.21], [-4.88, 3.95, 56.52], [-2.78, 2.78, 54.76], [-2.78, 5.13, 53.01], [-4.88, 3.97, 51.31], [-2.78, 2.79, 49.23], [-2.78, 5.17, 47.49], [-4.88, 3.91, 44.29], [-2.78, 2.75, 42.54], [-2.78, 5.12, 40.47], [-4.88, 3.95, 38.77], [-2.78, 2.78, 37.01], [-2.78, 5.13, 35.26], [-4.87, 3.99, 33.59], [-2.78, 2.87, 31.49], [-2.75, 5.26, 29.78], [-2.77, 0.33, 62.03], [-0.66, 6.24, 60.28], [-0.67, 1.56, 58.21], [-2.78, 0.41, 56.52], [-0.67, 6.31, 54.76], [-0.67, 1.6, 53.01], [-2.78, 0.44, 51.31], [-0.67, 6.33, 49.23], [-0.67, 1.64, 47.49], [-2.78, 0.38, 44.29], [-0.67, 6.29, 42.54], [-0.67, 1.58, 40.47], [-2.78, 0.41, 38.77], [-0.67, 6.31, 37.01], [-0.67, 1.6, 35.26], [-2.8, 0.46, 33.59], [-0.67, 6.37, 31.51], [-0.67, 1.7, 29.72], [-9.09, 3.86, 62.03], [-6.98, 2.71, 60.28], [-6.99, 5.1, 58.21], [-9.1, 3.95, 56.52], [-6.99, 2.78, 54.76], [-6.99, 5.13, 53.01], [-9.1, 3.97, 51.31], [-6.99, 2.79, 49.23], [-6.99, 5.17, 47.49], [-9.1, 3.91, 44.29], [-6.99, 2.75, 42.54], [-6.99, 5.12, 40.47], [-9.1, 3.95, 38.77], [-6.99, 2.78, 37.01], [-6.99, 5.13, 35.26], [-9.12, 3.98, 33.6], [-6.99, 2.84, 31.52], [-7.0, 5.24, 29.72], [-6.99, 0.33, 62.03], [-4.88, 6.24, 60.28], [-4.88, 1.56, 58.21], [-6.99, 0.41, 56.52], [-4.88, 6.31, 54.76], [-4.88, 1.6, 53.01], [-6.99, 0.44, 51.31], [-4.88, 6.33, 49.23], [-4.88, 1.64, 47.49], [-6.99, 0.38, 44.29], [-4.88, 6.29, 42.54], [-4.88, 1.58, 40.47], [-6.99, 0.41, 38.77], [-4.88, 6.31, 37.01], [-4.88, 1.6, 35.26], [-6.99, 0.48, 33.56], [-4.88, 6.41, 31.49], [-4.92, 1.73, 29.79], [-11.2, 0.33, 62.03], [-9.09, 6.24, 60.28], [-9.1, 1.56, 58.21], [-11.2, 0.41, 56.52], [-9.1, 6.31, 54.76], [-9.1, 1.6, 53.01], [-11.2, 0.44, 51.31], [-9.1, 6.33, 49.23], [-9.1, 1.64, 47.49], [-11.2, 0.38, 44.29], [-9.1, 6.29, 42.54], [-9.1, 1.58, 40.47], [-11.2, 0.41, 38.77], [-9.1, 6.31, 37.01], [-9.1, 1.6, 35.26], [-11.18, 0.45, 33.61], [-9.1, 6.38, 31.49], [-9.07, 1.68, 29.78]], "relaxed_positions_A": [[-1.17, 3.53, 7.09], [-0.41, 0.0, 7.09], [-4.82, 0.0, 8.42], [-3.08, 3.53, 8.42], [-6.32, 3.53, 8.27], [-1.58, 7.07, 8.27], [-5.16, 2.27, 8.27], [-2.74, 1.26, 8.27], [-5.16, 4.79, 8.26], [-2.74, 5.81, 8.27], [-0.56, 0.0, 9.65], [-1.02, 3.53, 9.65], [-4.28, 7.06, 10.6], [-3.63, 3.54, 10.6], [-1.56, 3.53, 11.87], [-6.33, 0.0, 11.87], [-3.16, 0.0, 11.88], [-4.74, 3.53, 11.88], [-2.07, 5.78, 11.88], [-5.83, 4.82, 11.88], [-2.08, 1.29, 11.88], [-5.82, 2.25, 11.88], [-3.64, 3.53, 13.15], [-4.26, 0.0, 13.15], [-1.1, 3.53, 14.11], [-0.48, 0.0, 14.11], [-4.74, 7.07, 15.4], [-3.16, 3.53, 15.4], [-6.32, 3.53, 15.4], [-1.58, 0.0, 15.4], [-5.22, 2.25, 15.4], [-2.68, 1.29, 15.4], [-5.22, 4.82, 15.4], [-2.68, 5.78, 15.4], [-0.48, 0.0, 16.69], [-1.1, 3.53, 16.69], [-4.26, 7.07, 17.65], [-3.64, 3.53, 17.65], [-1.58, 3.53, 18.93], [-6.32, 0.0, 18.93], [-3.16, 0.0, 18.93], [-4.74, 3.53, 18.93], [-2.06, 5.78, 18.93], [-5.84, 4.82, 18.93], [-2.06, 1.29, 18.93], [-5.84, 2.25, 18.93], [-3.64, 3.53, 20.22], [-4.26, 0.0, 20.22], [-1.1, 3.53, 21.18], [-0.48, 0.0, 21.18], [-4.73, 7.06, 22.47], [-3.17, 3.53, 22.47], [-6.33, 3.53, 22.46], [-1.57, 7.06, 22.46], [-5.24, 2.24, 22.46], [-2.66, 1.28, 22.46], [-5.24, 4.81, 22.46], [-2.66, 5.78, 22.46], [-0.46, 7.06, 23.74], [-1.12, 3.53, 23.74], [-4.2, 7.06, 24.69], [-3.7, 3.51, 24.69], [-1.64, 3.51, 25.95], [-6.26, 7.04, 25.95], [-3.16, 7.04, 26.05], [-4.74, 3.51, 26.05], [-2.0, 5.79, 26.04], [-5.88, 4.78, 26.03], [-2.02, 1.25, 26.05], [-5.89, 2.25, 26.07], [-3.59, 3.51, 27.25], [-4.3, 7.01, 27.25], [-7.49, 3.53, 7.09], [-6.73, 0.0, 7.09], [-11.14, 0.0, 8.42], [-9.4, 3.53, 8.42], [-12.63, 3.53, 8.27], [-7.9, 7.07, 8.27], [-11.48, 2.27, 8.27], [-9.06, 1.26, 8.27], [-11.48, 4.79, 8.26], [-9.06, 5.81, 8.27], [-6.88, 0.0, 9.65], [-7.34, 3.53, 9.65], [-10.59, 7.06, 10.6], [-9.95, 3.54, 10.6], [-7.88, 3.53, 11.87], [-0.02, 0.0, 11.87], [-9.48, 0.0, 11.88], [-11.05, 3.53, 11.88], [-8.39, 5.78, 11.88], [-12.14, 4.82, 11.88], [-8.39, 1.29, 11.88], [-12.14, 2.25, 11.88], [-9.96, 3.53, 13.15], [-10.58, 0.0, 13.15], [-7.42, 3.53, 14.11], [-6.8, 0.0, 14.11], [-11.06, 7.07, 15.4], [-9.48, 3.53, 15.4], [0.0, 3.53, 15.4], [-7.9, 0.0, 15.4], [-11.54, 2.25, 15.4], [-9.0, 1.29, 15.4], [-11.54, 4.82, 15.4], [-9.0, 5.78, 15.4], [-6.8, 0.0, 16.69], [-7.42, 3.53, 16.69], [-10.58, 7.07, 17.65], [-9.96, 3.53, 17.65], [-7.9, 3.53, 18.93], [0.0, 0.0, 18.93], [-9.48, 0.0, 18.93], [-11.06, 3.53, 18.93], [-8.38, 5.78, 18.93], [-12.16, 4.82, 18.93], [-8.38, 1.29, 18.93], [-12.16, 2.25, 18.93], [-9.96, 3.53, 20.22], [-10.58, 0.0, 20.22], [-7.42, 3.53, 21.18], [-6.8, 0.0, 21.18], [-11.04, 7.06, 22.47], [-9.49, 3.53, 22.47], [-0.01, 3.53, 22.46], [-7.89, 7.06, 22.46], [-11.55, 2.25, 22.46], [-8.98, 1.28, 22.46], [-11.56, 4.82, 22.46], [-8.98, 5.78, 22.46], [-6.78, 7.06, 23.74], [-7.44, 3.53, 23.74], [-10.52, 7.06, 24.69], [-10.02, 3.54, 24.69], [-7.96, 3.53, 25.95], [-12.58, 7.07, 25.95], [-9.48, 7.07, 26.05], [-11.06, 3.53, 26.05], [-8.34, 5.8, 26.05], [-12.21, 4.79, 26.07], [-8.33, 1.26, 26.05], [-12.2, 2.27, 26.03], [-9.91, 3.53, 27.25], [-10.63, 0.03, 27.25], [-0.67, 3.87, 61.97], [-11.2, 2.72, 60.22], [-11.21, 5.1, 58.16], [-0.68, 3.95, 56.47], [-11.21, 2.78, 54.71], [-11.21, 5.14, 52.96], [-0.68, 3.98, 51.26], [-11.21, 2.8, 49.18], [-11.21, 5.18, 47.43], [-0.68, 3.92, 44.24], [-11.21, 2.76, 42.49], [-11.21, 5.12, 40.41], [-0.68, 3.95, 38.72], [-11.21, 2.78, 36.96], [-11.21, 5.14, 35.21], [-0.67, 4.01, 33.47], [-11.21, 2.87, 31.42], [-11.25, 5.24, 29.73], [-4.88, 3.87, 61.97], [-2.77, 2.72, 60.22], [-2.78, 5.1, 58.16], [-4.89, 3.95, 56.47], [-2.78, 2.78, 54.71], [-2.78, 5.14, 52.96], [-4.89, 3.98, 51.26], [-2.78, 2.8, 49.18], [-2.78, 5.18, 47.43], [-4.89, 3.92, 44.24], [-2.78, 2.76, 42.49], [-2.78, 5.12, 40.41], [-4.89, 3.95, 38.72], [-2.78, 2.78, 36.96], [-2.78, 5.14, 35.21], [-4.87, 4.0, 33.51], [-2.78, 2.89, 31.43], [-2.73, 5.28, 29.73], [-2.78, 0.33, 61.97], [-0.67, 6.25, 60.22], [-0.68, 1.57, 58.16], [-2.78, 0.42, 56.47], [-0.68, 6.32, 54.71], [-0.68, 1.6, 52.96], [-2.78, 0.44, 51.26], [-0.67, 6.33, 49.18], [-0.68, 1.64, 47.43], [-2.78, 0.39, 44.24], [-0.67, 6.29, 42.49], [-0.68, 1.59, 40.41], [-2.78, 0.42, 38.72], [-0.68, 6.32, 36.96], [-0.68, 1.6, 35.21], [-2.81, 0.47, 33.5], [-0.67, 6.38, 31.47], [-0.68, 1.73, 29.62], [-9.1, 3.87, 61.97], [-6.99, 2.72, 60.22], [-6.99, 5.1, 58.16], [-9.1, 3.95, 56.47], [-7.0, 2.78, 54.71], [-6.99, 5.14, 52.96], [-9.1, 3.98, 51.26], [-6.99, 2.8, 49.18], [-6.99, 5.18, 47.43], [-9.1, 3.92, 44.24], [-6.99, 2.76, 42.49], [-7.0, 5.12, 40.41], [-9.1, 3.95, 38.72], [-7.0, 2.78, 36.96], [-6.99, 5.14, 35.21], [-9.13, 4.0, 33.52], [-7.0, 2.85, 31.48], [-7.0, 5.27, 29.62], [-6.99, 0.33, 61.97], [-4.88, 6.25, 60.22], [-4.89, 1.57, 58.16], [-6.99, 0.42, 56.47], [-4.89, 6.32, 54.71], [-4.89, 1.6, 52.96], [-6.99, 0.44, 51.26], [-4.89, 6.33, 49.18], [-4.89, 1.64, 47.43], [-7.0, 0.39, 44.24], [-4.89, 6.29, 42.49], [-4.89, 1.59, 40.41], [-6.99, 0.42, 38.72], [-4.89, 6.32, 36.96], [-4.89, 1.6, 35.21], [-6.99, 0.48, 33.46], [-4.89, 6.42, 31.43], [-4.94, 1.75, 29.74], [-11.2, 0.33, 61.97], [-9.09, 6.25, 60.22], [-9.1, 1.57, 58.16], [-11.21, 0.42, 56.47], [-9.1, 6.32, 54.71], [-9.1, 1.6, 52.96], [-11.21, 0.44, 51.26], [-9.1, 6.33, 49.18], [-9.1, 1.64, 47.43], [-11.21, 0.39, 44.24], [-9.1, 6.29, 42.49], [-9.1, 1.59, 40.41], [-11.21, 0.42, 38.72], [-9.1, 6.32, 36.96], [-9.1, 1.6, 35.21], [-11.18, 0.46, 33.53], [-9.1, 6.4, 31.42], [-9.05, 1.71, 29.72]], "largest_force_eV_per_A": 0.052}, "run_times": ["structure search with the learned potential PET-MAD and D3 (252 atoms): 507 s on 16 vCPUs (AMD EPYC).", "r²SCAN+rVV10 potentials and edges of a bulk crystal in our DFT code, 2 runs (9 to 12 atoms): 9 to 10 s each on 16 vCPUs (AMD EPYC).", "HSE06 band edges of a bulk crystal in our DFT code (12 atoms): 72 s on 16 vCPUs (AMD EPYC).", "HSE06 band edges of a bulk crystal in our DFT code (9 atoms): 17 s on 16 vCPUs (AMD EPYC).", "r²SCAN+rVV10 relaxation of a slab in our DFT code, 3 runs (108 to 252 atoms): 214 to 2,578 s each on 16 vCPUs (Intel Xeon).", "r²SCAN+rVV10 single point of a slab in our DFT code, 3 runs (108 to 252 atoms): 100 to 2,456 s each on 16 vCPUs (Intel Xeon)."]}